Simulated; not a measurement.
{"series": "Adsorption of the compounds MF6 on β-Si₃N₄(0001) with 6.0 NH₂ and 6.0 NH per nm²", "what_changes": "the central atom M", "about": "These values are gathered from the members' own records, and the series may have further members that aren't given here. A pair of members is compared in the methods that have both. The methods disagree on it if two put it in opposite orders, each by more than any stated margin, and it's otherwise too close to tell if one is within that margin. Signs are counted likewise. A percentage is null where the mean size is within the margin. Agreement between methods doesn't show that they're right.", "quantities": [{"quantity": "adsorption energy, in eV", "methods_and_checks": ["Plane-wave PAW DFT, with one adsorbate in a periodic slab's cell. A learned potential proposed the poses, r²SCAN+rVV10 relaxed the best, and the other functionals took its lowest structure, which they relaxed again on metals and left as it was elsewhere, so another form may be lower in them. Each value is for the lowest structure found in which the adsorbate stays whole, counted from the clean slab and the free adsorbate, and is negative for binding. A member that reacted in every start, or in effect in its lowest structure, is missing. Reactions weren't searched for and no barrier was calculated, so a member with no remark on a lower product may be only metastable too. Members can also differ in their cell, as each one's coverage shows, and unlike surfaces in their slab's thickness and in how fully they're ended."], "members": [{"member": "SF6", "note": "0.7 per nm²; no bond to the surface; its class is unchecked against measurements", "r²SCAN+rVV10": -0.26, "rev-vdW-DF2": -0.19, "RPBE-D3": -0.21, "HSE06-D3": -0.23, "ωB97M-V": -0.25}, {"member": "MoF6", "note": "0.7 per nm²; Mo bonded to the surface's N at 2.23 Å, hydrogen-bonded; the search also met a lower product of a reaction, at -1.50 eV in r²SCAN+rVV10; its class is unchecked against measurements; its own record has a doubt", "r²SCAN+rVV10": -1.09, "rev-vdW-DF2": -0.8, "RPBE-D3": -0.72, "HSE06-D3": -1.04}, {"member": "WF6", "note": "0.7 per nm²; W bonded to the surface's N at 2.21 Å, hydrogen-bonded; its class is unchecked against measurements", "r²SCAN+rVV10": -1.04, "rev-vdW-DF2": -0.77, "RPBE-D3": -0.74, "HSE06-D3": -1.05, "ωB97M-V": -1.01}], "agreement": {"margin": 0.05, "all methods": {"on_each_member's_sign": {"agree": 3, "disagree": 0}, "on_each_pair's_order": {"agree": 2, "disagree": 0, "too_close_to_tell": 1}}, "rev-vdW-DF2 against r²SCAN+rVV10": {"on_each_member's_sign": {"agree": 3, "disagree": 0}, "on_each_pair's_order": {"agree": 2, "disagree": 0, "too_close_to_tell": 1}, "mean_difference": 0.21, "mean_absolute_difference_as_percent_of_the_mean_size": 26.4, "mean_absolute_difference_in_changes_between_members_as_percent_of_their_mean_size": 26.5}, "RPBE-D3 against r²SCAN+rVV10": {"on_each_member's_sign": {"agree": 3, "disagree": 0}, "on_each_pair's_order": {"agree": 2, "disagree": 0, "too_close_to_tell": 1}, "mean_difference": 0.24, "mean_absolute_difference_as_percent_of_the_mean_size": 30.1, "mean_absolute_difference_in_changes_between_members_as_percent_of_their_mean_size": 38.6}, "HSE06-D3 against r²SCAN+rVV10": {"on_each_member's_sign": {"agree": 3, "disagree": 0}, "on_each_pair's_order": {"agree": 2, "disagree": 0, "too_close_to_tell": 1}, "mean_difference": 0.0233, "mean_absolute_difference_as_percent_of_the_mean_size": 3.8, "mean_absolute_difference_in_changes_between_members_as_percent_of_their_mean_size": 7.2}, "ωB97M-V against r²SCAN+rVV10": {"on_each_member's_sign": {"agree": 2, "disagree": 0}, "on_each_pair's_order": {"agree": 1, "disagree": 0}, "mean_difference": 0.02, "mean_absolute_difference_as_percent_of_the_mean_size": 3.1, "mean_absolute_difference_in_changes_between_members_as_percent_of_their_mean_size": 2.6}}}]}